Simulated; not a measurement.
{"material": "P2₁3 RuSi(110) on F-43m Li₂AgSb(110)", "family": "junctions of semiconductors and insulators", "design": {"substrate": "Li2AgSb", "film": "RuSi", "fit": 1}, "method": "One abrupt interface between two stoichiometric slabs in vacuum, at 0 K, with the film strained to the substrate. Indices are on the axes of each space group's standard setting. Each crystal was relaxed beforehand in r²SCAN+rVV10 in VASP. The learned potential PET-MAD ranked its faces and endings, and with D3 chose the arrangement, and but for magnetic metals and some other magnets set the film's thinning and inner displacements and each slab's far face, which DFT holds as they are. r²SCAN+rVV10 in our DFT code (PAW, 480 eV, dipole correction) relaxed up to 6 Å on each side of the interface, and the same atoms of each slab alone, for up to three pairs of endings. The values are those of the pair with the highest work of separation less the cost of its two cuts, which is the potential's less what the bare slabs gain in DFT. Band edges are those of the unstrained bulk crystals in HSE06, plus any spin–orbit shift from r²SCAN in VASP, lined up by the atoms' potentials in each slab's middle, and followed to the interface along any field there.", "check_against_measurements": {"summary": "The valence offsets were compared with published measurements on 103 pairs, whatever face was measured, and the conduction offsets on 40, many of them derived from measured gaps. They were 0.91 and 0.93 eV off (root mean square). Half of the valence offsets were within 0.38 eV, but 19 missed by over 1 eV, and the worst by 3.9 eV. Sorted afterwards, those with a face that is said to be made neutral by a partly filled plane, or with a warning of a field, did no better than predicting no change, and those with a gap of over 6 eV were about 1.2 eV off. The work and the dipole are unchecked. About a fifth of the library was added after this comparison: most of its magnets, ordered alloys and semimetals, every crystal of over 24 atoms, and those with Pr, Nd or a noble gas.", "properties": {"valence offset": {"bar": "missed, with a mean error in a change of 0.92 eV, against a bar of 0.35 and 1.76 for predicting no change", "least_change_taken_as_resolved": "0.95 eV"}, "conduction offset": {"bar": "missed, with a mean error in a change of 0.70 eV, against a bar of 0.35 and 1.42 for predicting no change", "least_change_taken_as_resolved": "0.95 eV"}}}, "known_limit": "Our DFT code often warns that a k-mesh, which is shifted off Γ, lacks the crystal's symmetry. For 107 bulk crystals with that warning, the HSE06 gaps were within 0.1 eV of VASP's. Its effect on the slabs is untested.", "warnings": ["Nothing tests how far the two crystals would react in time, or whether this interface could be grown. Other faces, endings or oxygen contents can give very different values."], "caution": "Some of these results are doubtful; see the notes after them.", "substrate": {"formula": "Li2AgSb", "space_group": "F-43m", "lattice_lengths_A": [6.583, 6.583, 6.583], "face": "(110)", "cells_in_the_ending": 1, "outer_planes_before_relaxing": "Li₂AgSb, Li₂AgSb at 2.3 Å", "on_the_relaxed_bare_face": "each element's outermost atom lies at a depth of 0.0 Å for Sb, 0.1 Å for Li and 0.5 Å for Ag", "hse06_gap_eV": 0.67, "r2scan_rvv10_gap_without_spin_orbit_coupling_eV": 0.7, "spin_orbit_coupling_included": true, "bare_ionisation_energy_eV": 3.79, "bare_electron_affinity_eV": 3.13}, "film": {"formula": "RuSi", "space_group": "P2_13", "lattice_lengths_A": [4.701, 4.701, 4.701], "face": "(110)", "cells_in_the_ending": 1, "outer_planes_before_relaxing": "Si, RuSi at 0.6 Å, Ru₂ at 1.4 Å, RuSi at 2.2 Å", "on_the_relaxed_bare_face": "each element's outermost atom lies at a depth of 0.0 Å for Si and 0.6 Å for Ru", "note": "The lattice lengths are the unstrained crystal's, and the bare levels the strained film's.", "hse06_gap_eV": 0.7, "r2scan_rvv10_gap_without_spin_orbit_coupling_eV": 0.3, "spin_orbit_coupling_included": true, "bare_ionisation_energy_eV": 5.53, "bare_electron_affinity_eV": 4.83}, "fit": "1 cell of RuSi(110) on 1 of Li₂AgSb(110), with [001] along [1-10], in 30.6 Å² and 96 atoms; the film is strained by −1.0% and −1.0% in the plane and +0.9% along its normal", "values": {"valence_offset_eV": -0.33, "conduction_offset_eV": -0.3, "work_of_separation_J_per_m2": 1.99, "shortest_distance_across_A": 2.49, "interface_dipole_eV": 1.4, "alignment": "staggered (type II), with the lower conduction edge in RuSi and the higher valence edge in Li₂AgSb"}, "standard_errors": {}, "definitions": {"valence_offset_eV": "The film's valence edge less the substrate's.", "conduction_offset_eV": "The film's conduction edge less the substrate's.", "work_of_separation_J_per_m2": "The energy to part the interface into two relaxed slabs, with the film still strained.", "shortest_distance_across_A": "The shortest distance between an atom of the substrate and one of the film.", "interface_dipole_eV": "How far joining raises the film's levels against the substrate's, from where a common vacuum level puts them."}, "search": ["the learned potential PET-MAD, with D3's dispersion, relaxed 32 placings, and has a work of separation of 2.19 J/m² for this one", "Li₂AgSb ends, before relaxing and in one cell of its face, in Li₂AgSb, Li₂AgSb at 2.3 Å", "RuSi ends, before relaxing and in one cell of its face, in Si, RuSi at 0.6 Å, Ru₂ at 1.4 Å, RuSi at 2.2 Å", "RuSi is chiral, and the search may have laid it in either hand"], "other_endings": [], "bonding": "shortest distance across 2.49 Å (Si–Ag, the film's atom first); contacts within 1.17 times their covalent radii and 0.7 Å of both atoms' shortest: Si–Ag 3.3 per nm² at 2.49 Å, Ru–Li 13.1 per nm² at 2.58–3.00 Å, Si–Li 6.5 per nm² at 2.60–2.79 Å, Ru–Sb 6.5 per nm² at 2.75–2.87 Å, Ru–Ag 3.3 per nm² at 2.88 Å", "structure": {"cell_A": [[4.655, 0.0, 0.0], [0.0, 6.583, 0.0], [0.0, 0.0, 60.48]], "symbols": "Li Li Ag Sb Li Li Ag Sb Li Li Ag Sb Li Li Ag Sb Li Li Ag Sb Li Li Ag Sb Li Li Ag Sb Li Li Ag Sb Li Li Ag Sb Li Li Ag Sb Si Ru Si Ru Ru Ru Si Si Si Ru Si Ru Ru Ru Si Si Si Ru Si Ru Ru Ru Si Si Si Ru Si Ru Ru Ru Si Si Si Ru Si Ru Ru Ru Si Si Si Ru Si Ru Ru Ru Si Si Si Ru Si Ru Ru Ru Si Si", "substrate_atoms": 40, "positions_from_the_learned_potential_A": [[2.33, 3.53, 7.66], [0.0, 1.51, 7.9], [2.33, 6.36, 8.0], [0.0, 4.94, 7.57], [0.0, 6.46, 10.02], [2.33, 4.83, 10.15], [4.65, 3.37, 9.99], [2.33, 1.7, 9.99], [2.33, 3.29, 12.35], [0.0, 1.65, 12.35], [2.33, 0.0, 12.35], [0.0, 4.94, 12.35], [0.0, 6.58, 14.68], [2.33, 4.94, 14.68], [0.0, 3.29, 14.68], [2.33, 1.65, 14.68], [2.33, 3.29, 17.01], [0.0, 1.65, 17.01], [2.33, 0.0, 17.01], [0.0, 4.94, 17.01], [0.0, 0.0, 19.34], [2.33, 4.94, 19.34], [0.0, 3.29, 19.34], [2.33, 1.65, 19.34], [2.33, 3.29, 21.66], [0.0, 1.65, 21.66], [2.33, 0.0, 21.66], [0.0, 4.94, 21.66], [0.0, 0.0, 23.99], [2.33, 4.94, 23.99], [0.0, 3.29, 23.99], [2.33, 1.65, 23.99], [2.28, 3.39, 26.46], [0.02, 1.49, 26.18], [2.35, 6.53, 26.35], [0.0, 5.0, 26.22], [0.23, 6.34, 28.75], [2.68, 5.49, 29.45], [4.48, 3.17, 28.18], [2.2, 1.63, 28.71], [3.07, 2.45, 52.91], [0.77, 3.04, 52.39], [2.12, 5.01, 52.26], [4.42, 5.55, 51.65], [2.13, 0.71, 51.5], [3.14, 3.25, 50.68], [4.51, 1.24, 50.94], [0.7, 3.94, 50.16], [3.02, 5.68, 49.71], [0.78, 6.4, 49.1], [2.17, 1.73, 49.11], [4.35, 2.33, 48.29], [2.03, 3.99, 48.21], [3.12, 6.5, 47.42], [4.49, 4.57, 47.43], [0.67, 0.69, 46.85], [3.0, 2.35, 46.34], [0.8, 3.12, 45.76], [2.16, 5.05, 45.76], [4.35, 5.63, 44.95], [2.02, 0.7, 44.88], [3.12, 3.2, 44.07], [4.49, 1.28, 44.08], [0.67, 3.98, 43.49], [3.0, 5.64, 42.99], [0.8, 6.41, 42.41], [2.16, 1.75, 42.4], [4.35, 2.34, 41.6], [2.02, 3.99, 41.53], [3.12, 6.5, 40.72], [4.49, 4.57, 40.73], [0.67, 0.69, 40.14], [3.0, 2.35, 39.64], [0.8, 3.12, 39.06], [2.16, 5.05, 39.05], [4.35, 5.63, 38.25], [2.02, 0.7, 38.18], [3.12, 3.2, 37.37], [4.49, 1.28, 37.37], [0.67, 3.98, 36.79], [3.0, 5.64, 36.29], [0.8, 6.41, 35.71], [2.16, 1.75, 35.7], [4.36, 2.34, 34.93], [2.03, 4.0, 34.84], [3.1, 6.52, 34.02], [4.49, 4.6, 34.04], [0.7, 0.64, 33.43], [3.0, 2.38, 32.99], [0.8, 3.09, 32.44], [2.19, 5.1, 32.25], [4.43, 5.64, 31.59], [2.09, 0.78, 31.42], [3.11, 3.26, 30.69], [4.46, 1.32, 30.98], [0.75, 4.0, 30.29]], "relaxed_positions_A": [[2.33, 3.53, 7.66], [0.0, 1.51, 7.9], [2.33, 6.36, 8.0], [0.0, 4.94, 7.57], [0.0, 6.46, 10.02], [2.33, 4.83, 10.15], [4.65, 3.37, 9.99], [2.33, 1.7, 9.99], [2.33, 3.29, 12.35], [0.0, 1.65, 12.35], [2.33, 0.0, 12.35], [0.0, 4.94, 12.35], [0.0, 6.58, 14.68], [2.33, 4.94, 14.68], [0.0, 3.29, 14.68], [2.33, 1.65, 14.68], [2.33, 3.29, 17.01], [0.0, 1.65, 17.01], [2.33, 0.0, 17.01], [0.0, 4.94, 17.01], [0.0, 0.0, 19.34], [2.33, 4.94, 19.34], [0.0, 3.29, 19.34], [2.33, 1.65, 19.34], [2.33, 3.29, 21.66], [0.0, 1.65, 21.66], [2.33, 0.0, 21.66], [0.0, 4.94, 21.66], [0.0, 0.0, 23.99], [2.33, 4.94, 23.99], [0.0, 3.29, 23.99], [2.33, 1.65, 23.99], [2.27, 3.36, 26.46], [0.0, 1.49, 26.2], [2.35, 6.52, 26.36], [-0.0, 4.98, 26.23], [0.26, 6.34, 28.76], [2.74, 5.52, 29.52], [4.46, 3.13, 28.21], [2.18, 1.63, 28.77], [3.07, 2.48, 52.98], [0.77, 3.07, 52.46], [2.13, 5.05, 52.33], [4.43, 5.58, 51.72], [2.13, 0.74, 51.57], [3.14, 3.29, 50.75], [4.51, 1.27, 51.01], [0.7, 3.97, 50.23], [3.02, 5.72, 49.77], [0.78, 6.44, 49.17], [2.17, 1.76, 49.18], [4.36, 2.36, 48.36], [2.04, 4.03, 48.27], [3.13, 6.53, 47.49], [4.5, 4.61, 47.5], [0.67, 0.72, 46.92], [3.0, 2.38, 46.41], [0.8, 3.15, 45.83], [2.17, 5.08, 45.83], [4.35, 5.66, 45.02], [2.02, 0.73, 44.95], [3.13, 3.24, 44.14], [4.5, 1.31, 44.15], [0.67, 4.01, 43.56], [3.0, 5.67, 43.06], [0.8, 6.44, 42.48], [2.17, 1.79, 42.47], [4.35, 2.37, 41.67], [2.02, 4.02, 41.6], [3.13, 6.53, 40.79], [4.5, 4.61, 40.8], [0.67, 0.72, 40.21], [3.0, 2.38, 39.71], [0.8, 3.15, 39.13], [2.17, 5.08, 39.12], [4.35, 5.66, 38.32], [2.02, 0.73, 38.25], [3.13, 3.24, 37.43], [4.5, 1.31, 37.44], [0.67, 4.01, 36.86], [3.0, 5.67, 36.35], [0.8, 6.44, 35.77], [2.17, 1.79, 35.77], [4.36, 2.36, 34.98], [2.03, 4.03, 34.91], [3.11, 6.54, 34.09], [4.5, 4.63, 34.12], [0.69, 0.69, 33.5], [3.0, 2.41, 33.04], [0.81, 3.15, 32.5], [2.19, 5.13, 32.32], [4.42, 5.69, 31.65], [2.08, 0.81, 31.52], [3.11, 3.29, 30.75], [4.47, 1.34, 31.01], [0.75, 4.04, 30.32]], "largest_force_eV_per_A": 0.052}, "notes_on_the_results": {"warnings": ["Alone, the slab of RuSi has states deep in its gap, as a face that isn't fully reconstructed does. Its bare levels, the dipole and the work may therefore be far from a real surface's, and so may the line-up where the crystals hardly bond.", "The joined cell has next to no gap in r²SCAN, so the offsets depend on how the states there are filled."]}, "run_times": ["structure search with the learned potential PET-MAD and D3 (96 atoms): 186 s on 16 vCPUs (AMD EPYC).", "r²SCAN+rVV10 potentials and edges of a bulk crystal in our DFT code, 2 runs (4 to 8 atoms): 6 s each on 16 vCPUs (AMD EPYC).", "HSE06 band edges of a bulk crystal in our DFT code, 2 runs (4 to 8 atoms): 9 s each on 16 vCPUs (AMD EPYC).", "r²SCAN+rVV10 relaxation of a slab in our DFT code, 3 runs (40 to 96 atoms): 47 to 308 s each on 16 vCPUs (AMD EPYC).", "r²SCAN+rVV10 single point of a slab in our DFT code, 3 runs (40 to 96 atoms): 22 to 147 s each on 16 vCPUs (AMD EPYC)."]}